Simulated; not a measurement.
{"series": "Selective deposition: Zr(NMe₂)₄ [tetrakis(dimethylamido)zirconium] on a layer of each inhibitor on bare TiN(100)", "what_changes": "the inhibitor", "about": "These values are gathered from the members' own records, and the series may have further members that aren't given here. A pair of members is compared in the methods that have both. The methods disagree on it if two put it in opposite orders, each by more than any stated margin, and it's otherwise too close to tell if one is within that margin. Signs are counted likewise. A percentage is null where the mean size is within the margin. Agreement between methods doesn't show that they're right.", "quantities": [{"quantity": "the whole precursor's adsorption energy on the full layer, in eV", "methods_and_checks": ["Plane-wave PAW DFT on slabs in the DFT code. Learned potentials proposed the structures, r²SCAN+rVV10 converged them, and any other method is a single point on those. Energies have no zero-point terms. Each member has the fastest of its searched reactions, by transition-state theory at 250 °C and 10 Pa, so the sort can change along the series. A product can fall back until its by-product leaves, or until a further step uses it up, which is assumed to take a second. An H atom that splits off an arriving molecule on a metal is assumed not to return. The layer is one packing in a small periodic cell, on an ideal slab, and a missing molecule repeats in every cell. A real layer has a range of gaps, and boundaries and dirt, and can spread aside to make room. A co-reactant can also change it, as by hydrolysing a silane's remaining ligands. So these numbers don't say whether a real film grows. No barrier in a layer has been checked against a measurement. Forty cases on layers were searched again, from another seed and with twice the effort. In r²SCAN+rVV10, 76 bound states moved by 0.06 eV on average (5% of the binding), and three were lower by 0.2 to 0.9 eV. 126 reactions' tops moved by 0.15 eV (13% of their mean distance from the gas's level): 12 were lower by 0.2 to 1.3 eV, and 14 higher by 0.2 to 1.0. So the fastest rate at 250 °C moved over a hundredfold on 17 of 75 faces. Both searches share their potentials and their rules for sites, and can miss the same path. These are calculated steps on ideal slabs, and no forecast of whether or where a film grows, even where the methods agree. A rule that we built on such steps called 22 of 50 published cases of selective deposition rightly (44%), where always saying “no selectivity” gets 25."], "members": [{"member": "AcOH [acetic acid]", "r²SCAN+rVV10": -0.55, "rev-vdW-DF2": -0.32, "optB88-vdW": -0.68}, {"member": "BuSH [butanethiol]", "r²SCAN+rVV10": -0.56, "rev-vdW-DF2": -0.49, "optB88-vdW": -0.75}, {"member": "SiMe₂(NMe₂)₂ [bis(dimethylamino)dimethylsilane]", "r²SCAN+rVV10": -0.87, "rev-vdW-DF2": -0.69, "optB88-vdW": -1.01}, {"member": "aniline", "r²SCAN+rVV10": -0.69, "rev-vdW-DF2": -0.58, "optB88-vdW": -0.86}]}, {"quantity": "the energy of the fastest reaction's top on the full layer, from the reactants, in eV", "methods_and_checks": ["Plane-wave PAW DFT on slabs in the DFT code. Learned potentials proposed the structures, r²SCAN+rVV10 converged them, and any other method is a single point on those. Energies have no zero-point terms. Each member has the fastest of its searched reactions, by transition-state theory at 250 °C and 10 Pa, so the sort can change along the series. A product can fall back until its by-product leaves, or until a further step uses it up, which is assumed to take a second. An H atom that splits off an arriving molecule on a metal is assumed not to return. The layer is one packing in a small periodic cell, on an ideal slab, and a missing molecule repeats in every cell. A real layer has a range of gaps, and boundaries and dirt, and can spread aside to make room. A co-reactant can also change it, as by hydrolysing a silane's remaining ligands. So these numbers don't say whether a real film grows. No barrier in a layer has been checked against a measurement. Forty cases on layers were searched again, from another seed and with twice the effort. In r²SCAN+rVV10, 76 bound states moved by 0.06 eV on average (5% of the binding), and three were lower by 0.2 to 0.9 eV. 126 reactions' tops moved by 0.15 eV (13% of their mean distance from the gas's level): 12 were lower by 0.2 to 1.3 eV, and 14 higher by 0.2 to 1.0. So the fastest rate at 250 °C moved over a hundredfold on 17 of 75 faces. Both searches share their potentials and their rules for sites, and can miss the same path. These are calculated steps on ideal slabs, and no forecast of whether or where a film grows, even where the methods agree. A rule that we built on such steps called 22 of 50 published cases of selective deposition rightly (44%), where always saying “no selectivity” gets 25."], "members": [{"member": "AcOH [acetic acid]", "note": "[C₂H₃O₂]* + Zr(NMe₂)₄ → NMe₂* + [C₂H₃O₂]Zr(NMe₂)₃*, where the inhibitor's group is in square brackets.", "r²SCAN+rVV10": 1.41, "rev-vdW-DF2": 1.95, "optB88-vdW": 1.48}, {"member": "BuSH [butanethiol]", "note": "Zr(NMe₂)₄ → C₈H₂₃N₄Zr* + H*, by C–H scission, on the face's metal atoms. Its top is a constrained structure, and no saddle. Somewhere on its path inhibitors have moved across the face, with no barrier calculated for that.", "r²SCAN+rVV10": 4.21, "rev-vdW-DF2": 4.69, "optB88-vdW": 4.31}, {"member": "SiMe₂(NMe₂)₂ [bis(dimethylamino)dimethylsilane]", "note": "[C₄H₁₂NSi]* + Zr(NMe₂)₄ → NMe₂* + [C₄H₁₂NSi]Zr(NMe₂)₃*, where the inhibitor's group is in square brackets. Its top is a constrained structure, and no saddle. Somewhere on its path other bonds changed too, or an inhibitor was pushed up.", "r²SCAN+rVV10": 1.96, "rev-vdW-DF2": 2.28, "optB88-vdW": 2.0}, {"member": "aniline", "note": "Zr(NMe₂)₄ → C₈H₂₃N₄Zr* + H*, by C–H scission, on the face's metal atoms.", "r²SCAN+rVV10": 2.33, "rev-vdW-DF2": 2.59, "optB88-vdW": 2.15}]}, {"quantity": "the whole precursor's adsorption energy on the layer with one molecule missing, in eV", "methods_and_checks": ["Plane-wave PAW DFT on slabs in the DFT code. Learned potentials proposed the structures, r²SCAN+rVV10 converged them, and any other method is a single point on those. Energies have no zero-point terms. Each member has the fastest of its searched reactions, by transition-state theory at 250 °C and 10 Pa, so the sort can change along the series. A product can fall back until its by-product leaves, or until a further step uses it up, which is assumed to take a second. An H atom that splits off an arriving molecule on a metal is assumed not to return. The layer is one packing in a small periodic cell, on an ideal slab, and a missing molecule repeats in every cell. A real layer has a range of gaps, and boundaries and dirt, and can spread aside to make room. A co-reactant can also change it, as by hydrolysing a silane's remaining ligands. So these numbers don't say whether a real film grows. No barrier in a layer has been checked against a measurement. Forty cases on layers were searched again, from another seed and with twice the effort. In r²SCAN+rVV10, 76 bound states moved by 0.06 eV on average (5% of the binding), and three were lower by 0.2 to 0.9 eV. 126 reactions' tops moved by 0.15 eV (13% of their mean distance from the gas's level): 12 were lower by 0.2 to 1.3 eV, and 14 higher by 0.2 to 1.0. So the fastest rate at 250 °C moved over a hundredfold on 17 of 75 faces. Both searches share their potentials and their rules for sites, and can miss the same path. These are calculated steps on ideal slabs, and no forecast of whether or where a film grows, even where the methods agree. A rule that we built on such steps called 22 of 50 published cases of selective deposition rightly (44%), where always saying “no selectivity” gets 25."], "members": [{"member": "AcOH [acetic acid]", "r²SCAN+rVV10": -1.23, "rev-vdW-DF2": -0.98, "optB88-vdW": -1.42}, {"member": "BuSH [butanethiol]", "r²SCAN+rVV10": -0.63, "rev-vdW-DF2": -0.54, "optB88-vdW": -0.84}, {"member": "SiMe₂(NMe₂)₂ [bis(dimethylamino)dimethylsilane]", "r²SCAN+rVV10": -3.22, "rev-vdW-DF2": -2.71, "optB88-vdW": -3.05}, {"member": "aniline", "r²SCAN+rVV10": -0.77, "rev-vdW-DF2": -0.66, "optB88-vdW": -0.99}]}, {"quantity": "the energy of the fastest reaction's top on the layer with one molecule missing, from the reactants, in eV", "methods_and_checks": ["Plane-wave PAW DFT on slabs in the DFT code. Learned potentials proposed the structures, r²SCAN+rVV10 converged them, and any other method is a single point on those. Energies have no zero-point terms. Each member has the fastest of its searched reactions, by transition-state theory at 250 °C and 10 Pa, so the sort can change along the series. A product can fall back until its by-product leaves, or until a further step uses it up, which is assumed to take a second. An H atom that splits off an arriving molecule on a metal is assumed not to return. The layer is one packing in a small periodic cell, on an ideal slab, and a missing molecule repeats in every cell. A real layer has a range of gaps, and boundaries and dirt, and can spread aside to make room. A co-reactant can also change it, as by hydrolysing a silane's remaining ligands. So these numbers don't say whether a real film grows. No barrier in a layer has been checked against a measurement. Forty cases on layers were searched again, from another seed and with twice the effort. In r²SCAN+rVV10, 76 bound states moved by 0.06 eV on average (5% of the binding), and three were lower by 0.2 to 0.9 eV. 126 reactions' tops moved by 0.15 eV (13% of their mean distance from the gas's level): 12 were lower by 0.2 to 1.3 eV, and 14 higher by 0.2 to 1.0. So the fastest rate at 250 °C moved over a hundredfold on 17 of 75 faces. Both searches share their potentials and their rules for sites, and can miss the same path. These are calculated steps on ideal slabs, and no forecast of whether or where a film grows, even where the methods agree. A rule that we built on such steps called 22 of 50 published cases of selective deposition rightly (44%), where always saying “no selectivity” gets 25."], "members": [{"member": "AcOH [acetic acid]", "note": "[C₂H₃O₂]* + Zr(NMe₂)₄ → NMe₂* + [C₂H₃O₂]Zr(NMe₂)₃*, where the inhibitor's group is in square brackets. Its top is a constrained structure, and no saddle.", "r²SCAN+rVV10": -0.61, "rev-vdW-DF2": -0.2, "optB88-vdW": -0.68}, {"member": "BuSH [butanethiol]", "note": "[C₄H₉S]* + Zr(NMe₂)₄ → NMe₂* + [C₄H₉S]Zr(NMe₂)₃, where the inhibitor's group is in square brackets. Its top is a constrained structure, and no saddle. Somewhere on its path other bonds changed too, or an inhibitor was pushed up.", "r²SCAN+rVV10": 2.46, "rev-vdW-DF2": 2.99, "optB88-vdW": 2.55}, {"member": "SiMe₂(NMe₂)₂ [bis(dimethylamino)dimethylsilane]", "note": "Zr(NMe₂)₄ → C₈H₂₃N₄Zr* + H*, by C–H scission, on the face's metal atoms.", "r²SCAN+rVV10": -1.89, "rev-vdW-DF2": -1.31, "optB88-vdW": -1.63}, {"member": "aniline", "note": "[C₆H₆N]* + Zr(NMe₂)₄ → NMe₂* + [C₆H₆N]Zr(NMe₂)₃*, where the inhibitor's group is in square brackets. Its product has no bond to the surface, and may desorb. Somewhere on its path other bonds changed too, or an inhibitor was pushed up.", "r²SCAN+rVV10": 0.72, "rev-vdW-DF2": 1.06, "optB88-vdW": 0.59}]}]}